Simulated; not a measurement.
{"material": "Pm-3m ScPd₃(110) on Fddd Sc₂Se₃(001)", "family": "metals on semiconductors and insulators", "design": {"substrate": "Sc2Se3", "film": "ScPd3", "fit": 1}, "method": "One abrupt interface between two stoichiometric slabs in vacuum, at 0 K, with the film strained to the substrate. Indices are on the axes of each space group's standard setting. Each crystal was relaxed beforehand in r²SCAN+rVV10 in VASP. The learned potential PET-MAD ranked its faces and endings, and with D3 chose the arrangement, and but for magnetic metals and some other magnets set the film's thinning and inner displacements and each slab's far face, which DFT holds as they are. r²SCAN+rVV10 in our DFT code (PAW, 480 eV, dipole correction) relaxed up to 6 Å on each side of the interface, and the same atoms of each slab alone, for up to three pairs of endings. The values are those of the pair with the highest work of separation less the cost of its two cuts, which is the potential's less what the bare slabs gain in DFT. Band edges are those of the unstrained bulk crystals in HSE06, plus any spin–orbit shift from r²SCAN in VASP, lined up by the atoms' potentials in each slab's middle, and followed to the interface along any field there.", "check_against_measurements": {"summary": "The barriers were compared with published measurements on 249 pairs, whatever face was measured and with a pair's two barriers related by its measured gap, and were 0.45 eV off for electrons and 0.53 for holes (root mean square), with the largest misses on wide gaps. Their differences between two substrates under one metal beat predicting none, though for electrons only narrowly without the gaps of over 5 eV, but those between two metals on one substrate didn't: they were 0.44 eV off against 0.38, though 70% of those measured at 0.2 eV or more had the right sign. The works were compared with those of 62 pairs, mostly from liquid drops on ceramics or glass and then raised by 28% (the median by which the solid metals' calculated surface energies exceed their liquids' measured surface tensions), and were 0.76 J/m² too high on average, most of all on nitrides, SiC and diamond, and their differences were worse than predicting none (1.04 against 0.54 J/m²). The dipole is unchecked. Where two metals' barriers were calculated to differ by 0.65 eV or more, the measured difference was typically a third of that, so a ranking of metals is the calculation's, and may not hold in real contacts. The 25 electron barriers that were calculated at 0.6 eV or less, with 1.5 eV or more for holes, were 0.5 eV too low on average. About a fifth of the library was added after this comparison: most of its magnets, ordered alloys and semimetals, every crystal of over 24 atoms, and those with Pr, Nd or a noble gas. Eleven electron barriers with those metals, seven of them Cr's, were then 0.77 eV off, or 0.43 without Cr on BN, which was 2.2 eV too low. Three more were stopped unfinished.", "properties": {"electron barrier": {"bar": "missed, with an error in a change of substrate of 0.63 eV, against a bar of 0.40 and 1.31 for predicting no change", "least_change_taken_as_resolved": "0.65 eV"}, "hole barrier": {"bar": "missed, with an error in a change of substrate of 0.80 eV, against a bar of 0.40 and 1.71 for predicting no change", "least_change_taken_as_resolved": "0.8 eV"}}, "failed": {"a barrier's change between two metals on one substrate": "an error of 0.44 eV, against a bar of 0.40 and 0.38 for predicting no change", "work of separation": "an error in a change of 1.04 J/m², against a bar of 0.45 and 0.54 for predicting no change"}}, "known_limit": "Against measurements of liquid metals on crystals with a gap, this method's works of separation did worse than predicting no change. They are those of ideal, clean faces, and can be many times the measured ones, above all on diamond, SiC and nitrides. Our DFT code often warns that a k-mesh, which is shifted off Γ, lacks the crystal's symmetry. For 107 bulk crystals with that warning, the HSE06 gaps were within 0.1 eV of VASP's. Its effect on the slabs is untested.", "warnings": ["Nothing tests how far the two crystals would react in time, or whether this interface could be grown. Other faces, endings or oxygen contents can give very different values."], "caution": "Some of these results are doubtful; see the notes after them.", "substrate": {"formula": "Sc2Se3", "space_group": "Fddd", "lattice_lengths_A": [7.689, 10.84, 23.003], "face": "(001)", "cells_in_the_ending": 1, "outer_planes_before_relaxing": "ScSe₂, Sc₂Se₂ at 1.9 Å", "on_the_relaxed_bare_face": "each element's outermost atom lies at a depth of 0.0 Å for Se and 0.3 Å for Sc", "hse06_gap_eV": 1.25, "r2scan_rvv10_gap_without_spin_orbit_coupling_eV": 0.9, "spin_orbit_coupling_included": true, "bare_ionisation_energy_eV": 5.45, "bare_electron_affinity_eV": 4.2}, "film": {"formula": "ScPd3", "space_group": "Pm-3m", "lattice_lengths_A": [3.966, 3.966, 3.966], "face": "(110)", "cells_in_the_ending": 1, "outer_planes_before_relaxing": "Pd₂, ScPd at 1.4 Å, Pd₂ at 2.8 Å", "on_the_relaxed_bare_face": "each element's outermost atom lies at a depth of 0.0 Å for Pd and 1.4 Å for Sc", "note": "The lattice lengths are the unstrained crystal's, and the bare levels the strained film's.", "bare_work_function_eV": 4.54}, "fit": "2 cells of ScPd₃(110) on 1 of Sc₂Se₃(001), with [1-1-1] along [110], in 41.7 Å² and 80 atoms; the film is strained by −3.1% and −3.4% in the plane and +3.3% along its normal", "values": {"electron_barrier_eV": 0.28, "hole_barrier_eV": 0.96, "work_of_separation_J_per_m2": 2.01, "shortest_distance_across_A": 2.66, "interface_dipole_eV": 0.05}, "standard_errors": {"electron_barrier_eV": 0.2, "hole_barrier_eV": 0.2, "interface_dipole_eV": 0.2}, "definitions": {"electron_barrier_eV": "The substrate's conduction edge less the Fermi level.", "hole_barrier_eV": "The Fermi level less the substrate's valence edge.", "work_of_separation_J_per_m2": "The energy to part the interface into two relaxed slabs, with the film still strained.", "shortest_distance_across_A": "The shortest distance between an atom of the substrate and one of the film.", "interface_dipole_eV": "How far joining raises the film's levels against the substrate's, from where a common vacuum level puts them.", "standard_errors": "Rough allowances for tied endings, a field in a slab, charge in r²SCAN's bands or a semimetal's gap on the k-mesh. They aren't statistical, and leave out the method's own error."}, "search": ["the learned potential PET-MAD, with D3's dispersion, relaxed 30 placings of 3 pairs of endings, and has a work of separation of 2.07 J/m² for this one", "Sc₂Se₃ ends, before relaxing and in one cell of its face, in ScSe₂, Sc₂Se₂ at 1.9 Å", "ScPd₃ ends, before relaxing and in one cell of its face, in Pd₂, ScPd at 1.4 Å, Pd₂ at 2.8 Å"], "other_endings": ["in the same DFT with ScPd₃ ending in Pd, ScPd at 1.4 Å, Pd₂ at 2.8 Å (the cut goes through a plane of Pd₂, and leaves it partly filled, with Pd), which ranks 0.33 J/m² behind: electron barrier 0.22 eV, hole barrier 1.03 eV, dipole −0.29 eV and work of separation 1.84 J/m², with a bare work function of 4.14 eV for ScPd₃ and Pd–Se nearest across (its joined cell's furthest atom, of Se, moved 0.26 Å; less sure, for charge in r²SCAN's own bands)", "in the same DFT with ScPd₃ ending in ScPd, Pd₂ at 1.4 Å, ScPd at 2.8 Å, which ranks 0.39 J/m² behind: electron barrier 0.29 eV, hole barrier 0.96 eV, dipole −0.75 eV and work of separation 1.63 J/m², with a bare work function of 3.74 eV for ScPd₃ and Pd–Sc nearest across (its joined cell's furthest atom, of Pd, moved 0.13 Å; less sure, for charge in r²SCAN's own bands)"], "bonding": "shortest distance across 2.66 Å (Pd–Se, the film's atom first); contacts within 1.17 times their covalent radii and 0.7 Å of both atoms' shortest: Pd–Se 19.2 per nm² at 2.66–2.80 Å, Pd–Sc 12.0 per nm² at 2.77 Å, Sc–Se 4.8 per nm² at 2.94 Å", "structure": {"cell_A": [[6.645, 0.0, 0.0], [2.197, 6.271, 0.0], [0.0, 0.0, 50.4]], "symbols": "Sc Se Se Sc Se Se Sc Se Se Sc Sc Se Se Sc Se Se Sc Se Se Sc Sc Se Se Sc Se Se Sc Se Se Sc Sc Se Se Sc Se Se Sc Se Se Sc Sc Pd Pd Pd Sc Pd Pd Pd Sc Pd Pd Pd Sc Pd Pd Pd Sc Pd Pd Pd Sc Pd Pd Pd Sc Pd Pd Pd Sc Pd Pd Pd Sc Pd Pd Pd Sc Pd Pd Pd", "substrate_atoms": 40, "positions_from_the_learned_potential_A": [[4.42, 3.14, 7.89], [6.49, 4.61, 7.52], [2.34, 1.65, 7.52], [7.74, 3.14, 9.38], [5.55, 1.52, 9.52], [3.29, 4.76, 9.53], [3.32, 0.01, 9.38], [2.23, 1.61, 11.33], [6.62, 4.67, 11.33], [4.42, 3.14, 11.43], [7.74, 3.14, 13.28], [3.31, 4.67, 13.31], [5.53, 1.6, 13.31], [6.64, 0.0, 15.17], [6.64, 4.69, 15.19], [2.2, 1.58, 15.19], [4.42, 3.14, 15.22], [5.57, 1.55, 17.08], [3.28, 4.72, 17.08], [7.74, 3.14, 17.1], [0.0, 0.0, 19.03], [2.18, 1.58, 19.06], [6.66, 4.69, 19.06], [3.32, 0.0, 20.92], [3.3, 4.72, 20.94], [5.54, 1.55, 20.94], [1.1, 3.14, 20.97], [6.63, 4.74, 22.83], [2.21, 1.53, 22.83], [8.84, 6.27, 22.85], [3.32, 0.0, 24.75], [5.53, 1.55, 24.8], [3.31, 4.73, 24.8], [4.42, 3.14, 26.64], [2.22, 1.57, 26.65], [6.62, 4.7, 26.65], [6.64, 0.0, 26.67], [3.27, 4.66, 28.59], [5.57, 1.61, 28.59], [3.32, 0.0, 28.52], [3.32, 4.71, 42.77], [3.32, 0.01, 42.88], [1.11, 0.79, 41.52], [7.74, 5.5, 41.52], [1.1, 3.14, 40.03], [3.31, 4.71, 40.06], [7.74, 5.5, 38.61], [1.11, 0.79, 38.6], [3.31, 4.71, 37.17], [7.74, 3.14, 37.17], [1.11, 0.79, 35.73], [7.74, 5.49, 35.73], [1.1, 3.14, 34.29], [3.31, 4.71, 34.3], [7.72, 5.5, 32.86], [1.12, 0.78, 32.86], [3.33, 4.72, 31.49], [1.1, 3.14, 31.45], [1.09, 0.84, 29.97], [7.76, 5.45, 29.98], [5.54, 1.58, 42.77], [7.75, 3.15, 42.88], [5.53, 3.93, 41.52], [3.32, 2.36, 41.52], [3.33, 0.01, 40.03], [5.54, 1.58, 40.06], [3.32, 2.36, 38.61], [5.53, 3.93, 38.6], [5.53, 1.57, 37.17], [3.32, 0.01, 37.17], [5.53, 3.93, 35.73], [3.32, 2.36, 35.73], [3.33, 0.01, 34.32], [5.54, 1.58, 34.3], [3.32, 2.34, 32.86], [5.53, 3.94, 32.86], [5.52, 1.56, 31.5], [3.33, 0.01, 31.35], [5.57, 3.89, 29.97], [3.29, 2.39, 29.98]], "relaxed_positions_A": [[4.42, 3.14, 7.89], [6.49, 4.61, 7.52], [2.34, 1.65, 7.52], [7.74, 3.14, 9.38], [5.55, 1.52, 9.52], [3.29, 4.76, 9.53], [3.32, 0.01, 9.38], [2.23, 1.61, 11.33], [6.62, 4.67, 11.33], [4.42, 3.14, 11.43], [7.74, 3.14, 13.28], [3.31, 4.67, 13.31], [5.53, 1.6, 13.31], [6.64, 0.0, 15.17], [6.64, 4.69, 15.19], [2.2, 1.58, 15.19], [4.42, 3.14, 15.22], [5.57, 1.55, 17.08], [3.28, 4.72, 17.08], [7.74, 3.14, 17.1], [0.0, 0.0, 19.03], [2.18, 1.58, 19.06], [6.66, 4.69, 19.06], [3.32, 0.0, 20.92], [3.3, 4.72, 20.94], [5.54, 1.55, 20.94], [1.1, 3.14, 20.97], [6.63, 4.74, 22.83], [2.21, 1.53, 22.83], [8.84, 6.27, 22.85], [3.32, 0.0, 24.76], [5.53, 1.54, 24.8], [3.32, 4.73, 24.8], [4.42, 3.14, 26.65], [2.22, 1.57, 26.67], [6.62, 4.7, 26.67], [6.65, 0.0, 26.69], [3.26, 4.66, 28.58], [5.59, 1.62, 28.58], [3.32, 0.0, 28.55], [3.32, 4.71, 42.76], [3.33, 0.01, 42.87], [1.11, 0.79, 41.51], [7.74, 5.5, 41.51], [1.11, 3.14, 40.02], [3.31, 4.71, 40.05], [7.74, 5.5, 38.59], [1.11, 0.79, 38.59], [3.31, 4.71, 37.16], [7.75, 3.14, 37.16], [1.11, 0.79, 35.72], [7.74, 5.49, 35.72], [1.1, 3.14, 34.31], [3.31, 4.71, 34.27], [7.72, 5.49, 32.83], [1.13, 0.79, 32.82], [3.33, 4.72, 31.52], [1.1, 3.14, 31.39], [1.09, 0.83, 29.95], [7.76, 5.45, 29.95], [5.54, 1.58, 42.76], [7.75, 3.14, 42.87], [5.53, 3.93, 41.51], [3.32, 2.36, 41.51], [3.33, 0.01, 40.02], [5.54, 1.58, 40.05], [3.32, 2.36, 38.59], [5.53, 3.93, 38.59], [5.54, 1.57, 37.16], [3.33, 0.01, 37.16], [5.53, 3.93, 35.72], [3.32, 2.36, 35.72], [3.33, 0.01, 34.34], [5.54, 1.58, 34.27], [3.31, 2.34, 32.83], [5.54, 3.94, 32.83], [5.52, 1.56, 31.52], [3.33, 0.01, 31.32], [5.56, 3.89, 29.96], [3.29, 2.39, 29.96]], "largest_force_eV_per_A": 0.018}, "notes_on_the_results": {"warnings": ["The Fermi level has reached r²SCAN's own conduction band, whose carriers hold it back, so the barriers are less sure. The edges are read just behind the relaxed atoms."]}, "run_times": ["structure search with the learned potential PET-MAD and D3 (80 atoms): 178 s on 16 vCPUs (Intel Xeon).", "r²SCAN+rVV10 potentials and edges of a bulk crystal in our DFT code (20 atoms): 9 s on 16 vCPUs (AMD EPYC).", "HSE06 band edges of a bulk crystal in our DFT code (20 atoms): 35 s on 60 vCPUs (AMD EPYC).", "r²SCAN+rVV10 relaxation of a slab in our DFT code, 7 runs (40 to 80 atoms): 70 to 465 s each on 16 vCPUs (Intel Xeon).", "r²SCAN+rVV10 single point of a slab in our DFT code, 7 runs (40 to 80 atoms): 86 to 430 s each on 16 vCPUs (Intel Xeon)."]}